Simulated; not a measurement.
{"formula": "YAuIn3", "space_group": "I4mm", "property": "Bader charges", "method": {"name": "r²SCAN, with Bader's analysis of the density", "program": "our DFT code", "known_error": "In our tests on over 100 crystals, our DFT code's and VASP's mean charges of an element differed by 0.01 e in the median, and by about 0.3 e at most, in perchlorates, where our DFT code's match a calculation with all the electrons."}, "notes": ["Sites are numbered by element in the order of the structure's list, and are given only where an element's atoms differ by 0.05 e or more.", "A Bader charge is not an oxidation state: in a salt it's usually smaller, and in an alloy it also counts how the atoms share the space.", "Our own script averages the atoms' charges, and gives any maximum of the density on a bond between two like atoms of a non-metal or metalloid to those atoms.", "Electrons between the atoms, as in an electride, count as an atom's unless the density has a maximum there.", "The values leave out spin–orbit coupling."], "values": {"mean_charges_e": {"Y": 1.73, "Au": -1.49, "In": -0.08}, "charges_of_unlike_sites_e": {"In1": -0.39, "In2": 0.08}, "mean_basin_volumes_Å3": {"Y": 19.0, "Au": 28.5, "In": 24.7}}, "structure": {"cell": {"a": 4.418, "c": 12.465}, "sites": [["Y", "2a", 0, 0, 0], ["Au", "2a", 0, 0, 0.4134], ["In", "2a", 0, 0, 0.6226], ["In", "4b", 0, 0.5, 0.2773]], "relaxed_in": "r²SCAN", "starting_structure": "a guess, made by putting other elements into a known structure and scaling its cell"}, "ground_state": {"method": "r²SCAN", "program": "our DFT code", "energy_above_hull_meV_per_atom": 113, "magnetic_order": "none"}, "run_times": {"this_property": ["Our DFT code, r²SCAN single point with Bader charges (5 atoms, 800 k-points): 18 s on 4 vCPUs (AMD EPYC)."]}}